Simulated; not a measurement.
{"formula": "Rb4EuBr6", "space_group": "R-3c", "property": "orbital make-up of the electronic states", "method": {"name": "r²SCAN+rVV10, with Löwdin's projections of the states", "program": "our DFT code", "known_error": "In our tests on 61 crystals, our DFT code and VASP agreed within 0.05 eV on a centre and 1 point on a share nine times in ten, but another choice of orbitals often changes a share by 10 to 60% of itself, and typically moves a centre by 0.1 eV, or by 0.3 for an early metal's d and 0.7 for a metal's p."}, "notes": ["Our DFT code projects the states on free atoms' orbitals, made orthogonal by Löwdin's method, and our own script averages over energy, so counts and shares are approximate.", "A shell's centre is the mean energy of the middle 80% of its filled states, over all its element's atoms, and its marks are the means around their 10% and 90% points. Its count includes its share of the bonds, so a formally empty shell has one too.", "Energies are from the valence-band top, and states are counted down to −12 eV, or −17 for Rb 4p, Eu 5d and Br 4p. A shell may have gaps between its marks, so its centre is a mean and needn't be a level. Weight in a distant band can pull a mark far out, and the centre too.", "The shares of the highest filled and the lowest empty state are means over any states that are degenerate with them. Those within 0.3 eV can differ, since a flatter band nearby can outweigh that state.", "The d shell of Eu is wide enough to take in part of the neighbours' states, so its weight in the filled states can be too high.", "These states are calculated without spin–orbit coupling, which would split Br 4p, Eu 4f and Rb 4p.", "The remaining notes are on the crystal's structure and ground state.", "r²SCAN can make the volume of a compound of divalent Eu 5% too small.", "r²SCAN puts europium's filled 4f states too high, so the real gap may be much wider than r²SCAN's.", "r²SCAN+rVV10 can choose the wrong magnetic order, or give one to a crystal that really has none."], "caution": "Some of these results are doubtful; see the notes after them.", "values": {"filled_shells": {"Rb 4p": {"electrons_per_atom": 6.0, "centre_eV": -12.72, "lower_mark_eV": -12.8, "upper_mark_eV": -12.7}, "Eu 5d": {"electrons_per_atom": 1.3, "centre_eV": null, "lower_mark_eV": null, "upper_mark_eV": -4.4}, "Eu 4f": {"electrons_per_atom": 7.0, "centre_eV": -0.04, "lower_mark_eV": -0.1, "upper_mark_eV": 0.0}, "Br 4p": {"electrons_per_atom": 5.6, "centre_eV": -4.48, "lower_mark_eV": -5.1, "upper_mark_eV": -3.9}}, "shares_within_0.3_eV_of_the_valence_band_top_percent": {"Eu 4f": 99, "Br 4p": 1}, "shares_within_0.3_eV_of_the_conduction_band_bottom_percent": {"Br 4p": 2, "Eu 5d": 1, "the rest": 97}, "shares_of_the_highest_filled_state_percent": {"Eu 4f": 98, "Br 4p": 2}, "shares_of_the_lowest_empty_state_percent": {"Eu 5d": 1, "the rest": 99}, "other_spins_edge_below_the_valence_band_top_eV": 3.78, "other_spins_edge_above_the_conduction_band_bottom_eV": 0.06, "top_and_bottom_have_opposite_spins": false}, "structure": {"cell": {"a": 13.194, "c": 16.422}, "sites": [["Rb", "6a", 0, 0, 0.25], ["Rb", "18e", 0.3781, 0, 0.25], ["Eu", "6b", 0, 0, 0], ["Br", "36f", 0.0319, 0.198, 0.3942]], "relaxed_in": "r²SCAN+rVV10", "starting_structure": "a guess, made by putting other elements into another crystal's structure, and relaxing or resizing it with learned potentials"}, "ground_state": {"method": "r²SCAN+rVV10", "program": "our DFT code", "energy_above_hull_meV_per_atom": 9, "magnetic_order": "ferromagnetic", "kind_of_order_is_decided_in_this_method": false}, "notes_on_the_results": {"notes": ["Part of Eu 5d lies far down, among the s bands, which pull its lower mark down to −16.7 eV, and can pull its centre too, which comes out at −7.16 eV, so neither is given as a value.", "The highest energy at which Rb 4p holds most of the states is −12.64 eV, and the next band begins 7.00 eV above that.", "The rest of the states lies in shells that aren't named, such as most elements' outer s, or in no orbital, as between the atoms. At the conduction-band bottom it is so large that the named shells are a poor description. Most metals' empty p shells aren't projected on, so their neighbours' counts and shares take in part of that weight.", "The remaining notes are on the crystal's structure and ground state.", "The magnetic order is undecided, since the lowest states are too close to rank with confidence. The spins lie 8.1 Å or more apart and hardly couple, so they would be paramagnetic at all but the lowest temperatures."]}, "run_times": {"this_property": ["Our DFT code, r²SCAN+rVV10 single point with density of states (22 atoms, 3×3×3 k-mesh, 6×6×6 k-mesh for the density of states, spin-polarised): 2.5 min on 16 vCPUs (Intel Xeon)."]}}